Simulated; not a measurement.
{"property": "segregation of a dopant, solute or vacancy to a planar fault", "host": "Ru", "host_structure": "hcp", "fault": "coherent twin boundary on (1 0 -1 1)", "guest": "interstitial O", "series": ["Interstitials at the coherent twin boundary on (1 0 -1 1) in hcp Ru"], "definition": "A segregation energy is that of the cell with the guest at a site, less that with it at the reference, 6.8 Å from the fault's middle. A negative one means that the fault binds the guest. The crystal is mirrored across the boundary.", "method": "r²SCAN, with plane waves and PAW, in a fixed periodic cell of 252 sites, in which the faults lie 19 Å apart and the guest 9.7 Å from its images. The learned potential PET-MAD, which knows no charge, relaxed 23 starts, in the empty spheres near the fault and far from it. r²SCAN relaxed every atom from 6 starts, among them the potential's lowest forms, keeping each start's symmetry. The plane waves faded out smoothly about a cutoff of 540 eV, with Gaussian smearing of 0.2 eV, and energies are taken to zero width. It was relaxed on 4×3×1 k-points, and its energy is on 7×6×1 (generalised). The DFT code's search for lower electronic states ran on each final structure, on the coarser mesh, and included magnetic ones. PBEsol and RPBE repeated the main sites as single points on r²SCAN's structures, at 510 and 510 eV. The structures were scaled by 0.996 for PBEsol and 1.011 for RPBE, which brings the pure host to that functional's own volume. There is no spin–orbit coupling, and no vibration or temperature. Neighbours are listed out to 3.22 Å, or to 1.22 times the nearest one's distance if that is more.", "known_errors": "These segregation energies haven't been checked against measurements. Wider or longer cells, or denser k-meshes, moved the energies of ten substitutional solutes in nonmagnetic elemental metals by 0.005 eV (5%) on average, and at most by 0.02. Larger cells weren't tried in compounds. A search with three times the starts and no symmetry changed one of 13 cases drawn at random, none of them an interstitial, by over 0.01 eV. That was Ni in TiN, by 0.06, which can leave its site in several directions. A metal's expansion is an estimate, corrected by the finer mesh's stress and a guessed stiffness, and can differ by 0.05 Å from its relaxed structure's.", "segregation_energy_on_the_lowest_site_found_in_the_fault's_own_layers_eV": {"r2SCAN": -0.812, "PBEsol": -0.835, "RPBE": -0.746}, "agreement": "The methods agree on the sign. They span 0.089, or 11% of their mean size.", "sites": [{"height_ang": 1.03, "segregation_energy_eV": {"r2SCAN": -0.812, "PBEsol": -0.835, "RPBE": -0.746}, "r2SCAN": {"neighbours_ang": "1 Ru at 1.919, 3 Ru at 1.954, 1 Ru at 2.620, 2 Ru at 3.012, 2 Ru at 3.137", "bader_charge_e": -0.99, "segregation_on_the_coarser_mesh_eV": -0.832}}, {"height_ang": 1.5, "segregation_energy_eV": {"r2SCAN": -0.646}, "r2SCAN": {"neighbours_ang": "1 Ru at 1.933, 2 Ru at 2.046, 2 Ru at 2.094, 1 Ru at 2.604, 2 Ru at 3.006, 1 Ru at 3.028, 2 Ru at 3.128", "bader_charge_e": -1.01, "segregation_on_the_coarser_mesh_eV": -0.672}}, {"height_ang": 2.6, "segregation_energy_eV": {"r2SCAN": -0.355}, "r2SCAN": {"neighbours_ang": "1 Ru at 1.907, 3 Ru at 1.921, 1 Ru at 2.857, 2 Ru at 2.952, 2 Ru at 3.091, 2 Ru at 3.106, 2 Ru at 3.199", "bader_charge_e": -0.98, "segregation_on_the_coarser_mesh_eV": -0.372}}, {"height_ang": 3.55, "segregation_energy_eV": {"r2SCAN": -0.131}, "r2SCAN": {"neighbours_ang": "1 Ru at 1.883, 3 Ru at 1.910, 1 Ru at 2.770, 2 Ru at 3.087, 2 Ru at 3.125, 2 Ru at 3.163, 2 Ru at 3.182, 1 Ru at 3.216", "bader_charge_e": -0.98, "segregation_on_the_coarser_mesh_eV": -0.135}}, {"height_ang": -6.02, "segregation_energy_eV": {"r2SCAN": 0.416}, "r2SCAN": {"neighbours_ang": "1 Ru at 1.961, 2 Ru at 1.970, 2 Ru at 2.145, 1 Ru at 2.207", "bader_charge_e": -1.05, "segregation_on_the_coarser_mesh_eV": 0.412}}, {"height_ang": -6.75, "role": "the reference", "stands_at_eV": 0.0, "r2SCAN": {"neighbours_ang": "1 Ru at 1.879, 3 Ru at 1.909, 1 Ru at 2.817, 2 Ru at 3.095, 2 Ru at 3.110, 2 Ru at 3.116, 2 Ru at 3.189, 1 Ru at 3.211", "bader_charge_e": -0.98}}], "relaxation_volume_at_the_reference_from_the_cell's_pressure_r2SCAN_ang3": 11.0, "clean_fault_r2SCAN": {"energy_mJ_per_m2": 589, "expansion_along_the_normal_ang": 0.06, "volume_for_each_site_ang3": 13.55}, "perfect_crystal_r2SCAN": {"space_group": "P6_3/mmc (194)", "unstrained_cell_to_which_the_indices_refer": {"a_ang": 2.704, "b_ang": 2.704, "c_ang": 4.263, "alpha": 90.0, "beta": 90.0, "gamma": 120.0}, "bulk_modulus_at_fixed_shape_and_sites_GPa": 338}, "structures_r2SCAN": {"about": "The atoms are those nearest the guest, in Å from it, with z along the fault's normal.", "cell_ang": [[0.0, -9.727, 0.0], [9.465, 4.864, 0.0], [0.0, 0.0, 37.078]], "at_a_height_of_1.03_ang": ["O 0.000 0.000 0.000", "Ru 0.000 -1.608 1.049", "Ru 1.518 0.166 -1.217", "Ru -1.518 0.166 -1.217", "Ru 0.000 1.428 1.338", "Ru 0.000 2.396 -1.059", "Ru -1.350 -2.487 -1.030", "Ru 1.350 -2.487 -1.030", "Ru -2.702 -1.340 0.864", "Ru 2.702 -1.340 0.864", "Ru 2.699 1.260 1.236", "Ru -2.699 1.260 1.236", "Ru 0.000 -1.314 -2.957", "Ru 1.358 -0.242 2.976", "Ru -1.358 -0.242 2.976", "Ru 0.000 1.286 -3.355", "Ru 2.731 2.408 -1.047", "Ru -2.731 2.408 -1.047", "Ru 1.372 3.552 0.853", "Ru -1.372 3.552 0.853", "Ru -1.397 -3.658 1.247", "Ru 1.397 -3.658 1.247", "Ru 0.000 -2.499 3.367", "Ru 4.067 0.132 -1.044", "Ru -4.067 0.132 -1.044", "Ru -2.719 -1.310 -2.952", "Ru 2.719 -1.310 -2.952", "Ru 1.370 2.389 3.285", "Ru -1.370 2.389 3.285", "Ru 2.708 1.284 -3.333"], "at_the_reference": ["O 0.000 0.000 0.000", "Ru 0.000 -1.638 0.921", "Ru 0.000 -0.157 -1.902", "Ru 1.517 1.083 0.408", "Ru -1.517 1.083 0.408", "Ru 0.000 2.470 -1.353", "Ru 1.349 -2.446 -1.332", "Ru -1.349 -2.446 -1.332", "Ru 2.709 -1.327 0.753", "Ru -2.709 -1.327 0.753", "Ru 1.359 -0.215 2.796", "Ru -1.359 -0.215 2.796", "Ru 2.706 -0.176 -1.679", "Ru -2.706 -0.176 -1.679", "Ru 0.000 2.059 2.464", "Ru -1.371 3.580 0.745", "Ru 1.371 3.580 0.745", "Ru -2.736 2.457 -1.357", "Ru 2.736 2.457 -1.357", "Ru -1.378 1.332 -3.428", "Ru 1.378 1.332 -3.428", "Ru 0.000 -4.016 0.356", "Ru 1.413 -2.858 2.533", "Ru -1.413 -2.858 2.533", "Ru 1.368 -1.306 -3.742", "Ru -1.368 -1.306 -3.742", "Ru 4.073 0.928 0.371", "Ru -4.073 0.928 0.371", "Ru -2.695 2.056 2.482", "Ru 2.695 2.056 2.482"]}, "run_times": ["r²SCAN relaxation of the perfect crystal, in the DFT code (2 atoms): 19 s on 8 vCPUs (AMD EPYC).", "a search of a boundary's structures on the learned potential PET-MAD (36 atoms): 39 s on 16 vCPUs (Intel Xeon).", "r²SCAN relaxation of a fault, with single points of it and of the perfect crystal, in the DFT code (36 atoms): 875 s on 16 vCPUs (AMD EPYC).", "a search of a guest's sites and forms on the learned potential PET-MAD (252 atoms): 131 s on 16 vCPUs (AMD EPYC).", "r²SCAN runs of the wide cell without a guest, in the DFT code, 2 runs (252 atoms): 956 to 3,319 s each on 16 vCPUs (Intel Xeon, Intel Xeon Platinum 8488C).", "r²SCAN relaxation and single point of a guest at one site, in the DFT code, 6 runs (253 atoms): 3,769 to 8,332 s each on 32 vCPUs (AMD EPYC, Intel Xeon).", "PBEsol search for the perfect crystal's volume, in the DFT code (2 atoms): 7 s on 8 vCPUs (AMD EPYC).", "PBEsol single points on r²SCAN's structures, in the DFT code, 2 runs (253 atoms): 72 to 73 s each on one H100.", "RPBE search for the perfect crystal's volume, in the DFT code (2 atoms): 9 s on 8 vCPUs (AMD EPYC).", "RPBE single points on r²SCAN's structures, in the DFT code, 2 runs (253 atoms): 73 s each on one H100."]}